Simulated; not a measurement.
{"formula": "BaLa5Sb6", "space_group": "C2/m", "property": "plasma frequency and Fermi velocity", "method": {"name": "r²SCAN+rVV10", "program": "The DFT code and BoltzTraP2 26.3.1", "known_error": "In our tests on 28 metals, its plasma frequencies missed the measured ones by 13% in the median and were mostly too high, most of all in the magnets Fe and FeSn, at 1.7 and 2.6 times the measured."}, "notes": ["BoltzTraP2 interpolated the bands from 433 irreducible k-points. The sums over the Fermi surface are at 300 K, without spin–orbit coupling. The plasma frequency is Drude's, unscreened. All electrons are taken to have one mean free path λ, which isn't calculated. Correlations that make electrons heavier are left out."], "values": {"plasma_frequency_eV": 2.38, "rms_fermi_velocity_1e5_m_per_s": 3.94, "resistivity_times_mean_free_path_1e-16_ohm_m2": 38.3, "lowest_plasma_frequency_eV": 2.36, "highest_plasma_frequency_eV": 2.41, "resistivity_times_mean_free_path_along_best_axis_1e-16_ohm_m2": 37.0, "resistivity_times_mean_free_path_along_worst_axis_1e-16_ohm_m2": 39.8}, "structure": {"cell": {"a": 8.094, "b": 14.019, "c": 8.087, "beta": 109.54}, "sites": [["Ba", "2a", 0, 0, 0], ["La", "2d", 0, 0.5, 0.5], ["La", "4g", 0, 0.3322, 0], ["La", "4h", 0, 0.1632, 0.5], ["Sb", "4i", 0.2611, 0, 0.7448], ["Sb", "8j", 0.2407, 0.327, 0.7424]], "relaxed_in": "r²SCAN+rVV10", "starting_structure": "a guess, made by putting other elements into a known structure and scaling its cell"}, "ground_state": {"method": "r²SCAN+rVV10", "program": "dft", "energy_above_hull_meV_per_atom": 56, "magnetic_order": "none"}, "notes_on_the_results": {"notes": ["The plasma frequency is 2.41 eV at 12° from [10−1], 2.37 along b and 2.36 at 12° from [101], with a root mean square of 2.38. On their own k-mesh, these sums have 0.50 states per eV and atom at the Fermi level.", "The resistivity times λ is 37.0 × 10⁻¹⁶ Ω m² at 12° from [10−1], 38.1 at 12° from [101] and 39.8 along b, with a harmonic mean of 38.3.", "The remaining notes are on the crystal's structure and ground state.", "Spin–orbit coupling takes the ground state's density of states at the Fermi level from 0.48 to 0.35 per eV per atom."]}, "run_times": {"this_property": ["r²SCAN+rVV10 single point with band energies, 5 runs (12 atoms, 5×5×5 k-mesh): from 18 s (bands at 63 k-points) to 51 s (bands at 320 k-points) on 16 vCPUs (AMD EPYC), summing to 2.9 min.", "BoltzTraP2, band interpolation and Boltzmann transport, 3 runs (12 atoms, 6 bands): from 3 s (63 irreducible k-points) to 3 s (433 irreducible k-points) on 4 vCPUs (AMD EPYC), summing to 9 s.", "Together these used 47 vCPU-minutes."]}}